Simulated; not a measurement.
{"material": "amorphous Ge₃₄Te₅₆.₁Se₉.₉", "family": "chalcogenide glasses", "design": {"Ge": 34, "As": 0, "Sb": 0, "Si": 0, "Ga": 0, "chalcogens": {"Te": 85, "Se": 15}}, "nominal_atomic_percent": {"Ge": 34, "Te": 56.1, "Se": 9.9}, "method": "One small cell of this glass, which a learned potential quenched from the melt. r²SCAN-D3 in the DFT code relaxed the atoms without spin, in a cell whose volume the potential had set, and HSE06 was run on the result. A gap lies between a cell's highest filled and lowest empty levels at Γ. The gap without tail states leaves about four orbitals per hundred atoms out of each band. The formation energy is from the elements' crystals, with no correction. The quench is many orders of magnitude faster than any real melt's, and the glass has no hydrogen or pores, so a deposited film may be denser or lighter. This composition may crystallise or unmix when it is really melted. In tests r²SCAN-D3 lowered the potential's resting cells by 20 to 75 meV/atom, so the potential's structures are approximate.", "check_against_measurements": "None of these values has been checked against measurements.", "atoms_in_the_cell": {"Ge": 28, "Se": 8, "Te": 46}, "shows_crystalline_order": false, "formation_energy_ev_per_atom": 0.031, "r2scan_gap_ev": 0.439, "r2scan_gap_without_tail_states_ev": 0.925, "hse06_gap_ev": 0.649, "hse06_gap_without_tail_states_ev": 1.245, "relaxation": {"converged": true, "steps": 14, "energy_change_ev": -3.149, "largest_force_left_ev_per_angstrom": 0.059}, "structure_from_the_learned_potential": {"cubic_cell_side_angstrom": 14.019, "positions_angstrom": {"Ge": [[10.188, 9.999, 11.837], [3.261, 8.723, 5.098], [7.617, 11.546, 9.597], [10.988, 0.971, 2.394], [6.098, 6.735, 2.035], [13.819, 1.377, 5.065], [13.946, 8.831, 6.107], [3.646, 10.872, 3.338], [4.986, 12.782, 11.039], [2.464, 1.077, 11.954], [2.792, 6.624, 13.837], [12.399, 5.245, 7.838], [13.796, 9.798, 2.779], [10.219, 11.171, 1.291], [3.208, 0.534, 4.171], [11.581, 9.06, 1.559], [5.48, 8.148, 8.42], [9.097, 9.833, 7.115], [6.712, 6.724, 5.601], [9.508, 2.579, 7.521], [12.723, 6.558, 12.556], [10.378, 10.001, 4.887], [10.274, 3.118, 10.574], [3.719, 4.024, 11.888], [13.703, 1.815, 9.054], [4.969, 9.631, 13.845], [4.35, 3.181, 1.095], [7.573, 1.05, 13.541]], "Se": [[3.901, 13.507, 13.006], [1.016, 0.418, 3.217], [6.135, 7.545, 13.815], [10.93, 4.104, 6.312], [10.634, 8.033, 3.574], [3.48, 2.329, 10.188], [3.851, 12.477, 5.144], [8.696, 11.013, 13.439]], "Te": [[12.624, 2.431, 13.35], [8.982, 11.748, 3.522], [13.735, 8.468, 11.095], [12.294, 3.201, 1.974], [3.454, 12.942, 8.926], [5.473, 6.13, 10.246], [2.784, 6.475, 10.935], [8.207, 5.199, 2.196], [3.887, 5.367, 2.55], [8.408, 1.183, 2.184], [0.891, 4.683, 7.325], [4.988, 0.968, 2.333], [10.402, 6.974, 13.818], [1.986, 2.866, 13.844], [1.537, 11.632, 1.791], [12.42, 4.694, 10.502], [11.002, 0.988, 9.126], [0.241, 6.034, 0.569], [0.304, 3.93, 4.739], [8.01, 1.027, 5.988], [9.374, 7.579, 11.283], [9.706, 2.764, 13.085], [8.195, 3.988, 9.286], [8.158, 7.389, 7.759], [5.586, 10.221, 11.278], [0.125, 0.02, 11.284], [10.258, 11.082, 9.374], [12.907, 11.071, 5.026], [0.972, 7.631, 3.93], [1.329, 11.705, 10.172], [6.572, 8.619, 3.811], [11.343, 0.539, 4.939], [7.218, 0.033, 10.463], [2.392, 9.318, 13.999], [11.888, 13.121, 0.804], [6.86, 11.225, 7.095], [4.255, 6.453, 6.496], [0.59, 0.114, 7.173], [5.737, 11.305, 1.646], [11.989, 7.815, 7.523], [2.063, 9.585, 7.349], [12.675, 10.433, 12.716], [6.16, 3.501, 13.213], [7.46, 4.395, 4.692], [5.595, 1.147, 7.373], [3.654, 2.456, 5.906]]}}, "structure_relaxed_by_dft": {"cubic_cell_side_angstrom": 14.019, "positions_angstrom": {"Ge": [[9.89, 10.145, 11.828], [3.216, 9.289, 5.596], [7.144, 11.47, 9.138], [11.078, 1.034, 2.393], [6.497, 6.683, 1.92], [13.966, 1.659, 5.047], [13.735, 8.885, 6.591], [3.53, 10.771, 3.125], [4.867, 12.523, 10.931], [2.336, 0.894, 11.861], [3.004, 6.148, 13.894], [12.082, 5.148, 7.772], [13.728, 10.597, 3.13], [10.482, 11.244, 1.362], [3.317, 0.672, 4.137], [12.026, 9.242, 1.716], [5.072, 8.14, 8.262], [8.716, 9.759, 6.836], [6.553, 6.61, 5.422], [9.413, 2.525, 7.474], [13.266, 6.274, 12.887], [10.465, 10.066, 4.981], [10.189, 3.145, 10.51], [3.624, 3.928, 11.542], [0.154, 1.999, 9.23], [5.198, 9.495, 13.885], [4.603, 2.944, 0.935], [8.206, 0.774, 13.627]], "Se": [[3.775, 13.314, 12.871], [1.194, 0.971, 3.117], [6.655, 7.561, 13.783], [10.49, 4.249, 6.197], [11.037, 8.175, 3.69], [3.002, 2.102, 9.904], [3.653, 12.509, 5.005], [8.712, 11.169, 13.675]], "Te": [[12.676, 2.762, 13.371], [9.296, 11.957, 3.586], [13.708, 8.503, 11.407], [12.322, 3.351, 2.006], [3.473, 12.569, 8.728], [4.988, 6.296, 10.238], [2.222, 6.047, 10.651], [8.604, 5.232, 2.412], [4.251, 5.213, 2.345], [8.497, 1.155, 2.307], [0.641, 4.787, 7.416], [5.009, 0.725, 2.167], [10.824, 6.99, 13.915], [2.056, 2.814, 13.681], [1.489, 11.743, 1.676], [12.088, 4.932, 10.396], [11.106, 1.165, 9.043], [0.587, 6.185, 1.152], [0.327, 4.245, 4.76], [7.96, 0.74, 6.218], [9.623, 7.584, 11.501], [9.764, 3.066, 13.12], [7.938, 3.65, 9.359], [7.82, 7.361, 7.696], [5.778, 10.083, 11.312], [0.096, 13.842, 11.164], [9.744, 10.947, 9.107], [12.622, 11.217, 6.113], [0.929, 8.395, 4.276], [1.23, 11.365, 9.721], [6.657, 8.596, 3.724], [11.649, 0.488, 4.88], [6.981, 13.91, 10.244], [2.787, 8.747, 0.313], [11.991, 13.297, 0.676], [6.587, 11.178, 6.452], [4.001, 6.614, 6.169], [0.731, 0.388, 7.151], [5.837, 11.234, 1.693], [11.654, 7.711, 7.598], [1.808, 8.846, 8.196], [12.401, 10.704, 12.311], [6.444, 2.944, 13.091], [7.234, 4.205, 4.551], [5.602, 1.344, 7.509], [3.904, 2.673, 5.722]]}}, "run_times": ["a learned potential's quench at 0.5 K/ps in LAMMPS, 4 melts to a run, 4 runs (399 to 401 atoms): 4,118 to 7,429 s each on 4 vCPUs (AMD EPYC, Intel Xeon).", "a learned potential's quench of 6 small cells in LAMMPS (80 atoms): 172 s on 4 vCPUs (AMD EPYC).", "r²SCAN-D3 relaxation, 6 runs (79 to 82 atoms): 174 to 357 s each on 16 vCPUs (AMD EPYC, Intel Xeon).", "r²SCAN-D3 single point, 6 runs (79 to 82 atoms): 8 to 36 s each on 16 vCPUs (AMD EPYC, Intel Xeon).", "HSE06 single point, 6 runs (79 to 82 atoms): 26 to 83 s each on 16 vCPUs (AMD EPYC, Intel Xeon)."]}